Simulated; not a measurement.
{"formula": "Na9GdSi4S12", "space_group": "C2", "property": "orbital make-up of the electronic states", "method": {"name": "r²SCAN, with Löwdin's projections of the states", "program": "our DFT code", "known_error": "In our tests on 61 crystals, our DFT code and VASP agreed within 0.05 eV on a centre and 1 point on a share nine times in ten, but another choice of orbitals often changes a share by 10 to 60% of itself, and typically moves a centre by 0.1 eV, or by 0.3 for an early metal's d and 0.7 for a metal's p."}, "notes": ["Our DFT code projects the states on free atoms' orbitals, made orthogonal by Löwdin's method, and our own script averages over energy, so counts and shares are approximate.", "A shell's centre is the mean energy of the middle 80% of its filled states, over all its element's atoms, and its marks are the means around their 10% and 90% points. Its count includes its share of the bonds, so a formally empty shell has one too.", "r²SCAN puts Gd's filled 4f states about 3 eV too high, and its empty ones too low.", "Energies are from the valence-band top, and states are counted down to −12 eV, or −17 for Gd 5d, Si 3p and S 3p. A shell may have gaps between its marks, so its centre is a mean and needn't be a level. Weight in a distant band can pull a mark far out, and the centre too.", "The shares of the highest filled and the lowest empty state are means over any states that are degenerate with them. Those within 0.3 eV can differ, since a flatter band nearby can outweigh that state.", "The rest of the states lies in shells that aren't named, such as most elements' outer s, or in no orbital, as between the atoms. Most metals' empty p shells aren't projected on, so their neighbours' counts and shares take in part of that weight.", "The d shell of Gd is wide enough to take in part of the neighbours' states, so its weight in the filled states can be too high.", "These states are calculated without spin–orbit coupling, which would split Gd 4f.", "The remaining notes are on the crystal's structure and ground state.", "The gap in r²SCAN is typically 20 to 30% too narrow, by our tests.", "r²SCAN can choose the wrong magnetic order, or give one to a crystal that really has none."], "caution": "The crystal's structure or ground state is in some doubt; see the notes after the results.", "structure": {"cell": {"a": 14.687, "b": 11.531, "c": 6.682, "beta": 98.63}, "sites": [["Na", "2a", 0, 0, 0], ["Na", "2a", 0, 0.3177, 0], ["Na", "2b", 0, 0.8426, 0.5], ["Na", "4c", 0.2453, 0.1676, 0.2391], ["Na", "4c", 0.2473, 0.9856, 0.7535], ["Na", "4c", 0.2484, 0.8415, 0.2533], ["Gd", "2b", 0, 0.4977, 0.5], ["Si", "4c", 0.0788, 0.6662, 0.0233], ["Si", "4c", 0.0796, 0.1615, 0.533], ["S", "4c", 0.1176, 0.3236, 0.3952], ["S", "4c", 0.1176, 0.5113, 0.8742], ["S", "4c", 0.1194, 0.6545, 0.3465], ["S", "4c", 0.1262, 0.817, 0.8945], ["S", "4c", 0.1267, 0.0149, 0.3864], ["S", "4c", 0.1268, 0.1644, 0.8472]], "relaxed_in": "r²SCAN", "starting_structure": "a guess, made by putting other elements into another crystal's structure, and relaxing or resizing it with learned potentials"}, "values": {"filled_shells": {"Gd 5d": {"electrons_per_atom": 1.7, "centre_eV": null, "lower_mark_eV": null, "upper_mark_eV": -1.1}, "Gd 4f": {"electrons_per_atom": 7.1, "centre_eV": -4.74, "lower_mark_eV": -4.8, "upper_mark_eV": -4.7}, "Si 3p": {"electrons_per_atom": 2.3, "centre_eV": null, "lower_mark_eV": null, "upper_mark_eV": -1.4}, "S 3p": {"electrons_per_atom": 4.9, "centre_eV": -1.99, "lower_mark_eV": -4.3, "upper_mark_eV": -0.6}}, "shares_within_0.3_eV_of_the_valence_band_top_percent": {"S 3p": 73, "Si 3p": 15, "Gd 5d": 1, "the rest": 11}, "shares_within_0.3_eV_of_the_conduction_band_bottom_percent": {"Gd 4f": 97, "S 3p": 1, "the rest": 2}, "shares_of_the_highest_filled_state_percent": {"S 3p": 73, "Si 3p": 15, "Gd 5d": 1, "the rest": 11}, "shares_of_the_lowest_empty_state_percent": {"Gd 4f": 99, "the rest": 1}, "other_spins_edge_below_the_valence_band_top_eV": 0.01, "other_spins_edge_above_the_conduction_band_bottom_eV": 0.47, "top_and_bottom_have_opposite_spins": false}, "ground_state": {"method": "r²SCAN", "program": "our DFT code", "energy_above_hull_meV_per_atom": 0, "magnetic_order": "ferromagnetic", "kind_of_order_is_decided_in_this_method": false}, "notes_on_the_results": {"notes": ["Part of Gd 5d lies far down, among the s bands, which pull its lower mark down to −11.9 eV, and can pull its centre too, which comes out at −3.52 eV, so neither is given as a value.", "Part of Si 3p lies far down, among the s bands, which pull its lower mark down to −12.2 eV, and can pull its centre too, which comes out at −5.52 eV, so neither is given as a value.", "The remaining notes are on the crystal's structure and ground state.", "The magnetic order is undecided, since the lowest states are too close to rank with confidence."]}, "run_times": {"this_property": ["Our DFT code, r²SCAN single point with density of states (26 atoms, 36 k-points, 324-point k-mesh for the density of states, spin-polarised): 6.3 min on 16 vCPUs (Intel Xeon)."]}}